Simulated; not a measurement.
{"series": "Clusters of 4 atoms on monolayer 1T-PtSe₂", "what_changes": "the metal", "about": "These values are gathered from the members' own records, and the series may have further members that aren't given here. A pair of members is compared in the methods that have both. The methods disagree on it if two put it in opposite orders, each by more than any stated margin, and it's otherwise too close to tell if one is within that margin. Signs are counted likewise. A percentage is null where the mean size is within the margin. Agreement between methods doesn't show that they're right.", "quantities": [{"quantity": "heaped less flat, for the whole cluster (positive if flat is lower), in eV", "methods_and_checks": ["Slab DFT in our DFT code, on the lowest flat and heaped clusters that a search with learned potentials and DFT found. Each semilocal method relaxed those, and any hybrid's or VASP's values are single points. A positive binding is a gain. One that breaks or much stretches a bond of the slab counts as reacted, and is used only where no other was found, or where most clusters react. A cluster is heaped if an atom sits on top of others, or stands over 1.2 Å above one and clearly further from the slab, so an upright one counts. Any other is called flat, and can be tilted, puckered or even three-dimensional. Either may be a saddle. This method missed our own marks against measurements. In r²SCAN+rVV10, dimers' binding on metals had a median error of 47% (0.09 eV; always guessing the measured median gives 34%), too strong in 6 of 14, with the right sign in 10 of 11 changes over 0.1 eV. Lone atoms' binding, nearly all on metals, had a median error of 26% (0.53 eV; always guessing the measured median gives 15%), too strong in 21 of 26, with the right sign in 48 of 62 changes over 0.1 eV. Whether the flat cluster of six is the lower gave the observed wetting in 50 of 59 pairs, and wrongly said 'wets' in 9 and 'does not wet' in 0, while guessing that metals alone are wetted gets 50. No nitride, silica or passivated face was among these. The search can miss a form's lowest cluster, and the slab, its mesh or a sheet's cell can be too small. A search of twice the effort from another seed, on 25 random pairs whose surface mostly stays intact, ended over 0.1 eV lower for 8 of 129 structures and as much higher for 1 (by at most 1.2 eV, or 11% of that one's binding against free atoms). It found 6 forms that the first hadn't, and missed 3. With a denser mesh (and a metal one layer thicker) or a wider sheet, the binding per atom of 12 clusters of four against free atoms moved by at most 0.09 eV (2%). Heaped less flat moved by at most 0.11 eV (10% of its mean size), but for one case whose new search missed the lowest heap, by 2.0 eV."], "members": [{"member": "Al", "note": "Its flat form's atoms differ in height by 1.4 Å, so that form isn't a level layer. A reacted structure lies 3.5 eV lower in r²SCAN+rVV10. Its own record lists doubts.", "r²SCAN+rVV10": 0.03, "PBEsol": 0.02, "rev-vdW-DF2": -0.02, "HSE06+D3(BJ)": 0.13}, {"member": "Au", "r²SCAN+rVV10": -0.43, "PBEsol": -0.34, "rev-vdW-DF2": -0.4, "HSE06+D3(BJ)": -0.34}, {"member": "Bi", "note": "Its own record lists doubts.", "r²SCAN+rVV10": -1.36, "PBEsol": -1.22, "rev-vdW-DF2": -1.16, "HSE06+D3(BJ)": -1.22}, {"member": "Co", "note": "Its flat form's atoms differ in height by 1.1 Å, so that form isn't a level layer. A reacted structure lies 5.0 eV lower in r²SCAN+rVV10. Its own record lists doubts.", "r²SCAN+rVV10": -0.34, "HSE06+D3(BJ)": 0.05}, {"member": "Cu", "note": "Its own record lists doubts.", "r²SCAN+rVV10": 0.15, "PBEsol": 0.09, "rev-vdW-DF2": 0.17, "HSE06+D3(BJ)": 0.11}, {"member": "Fe", "note": "Its flat form's atoms differ in height by 1.3 Å, so that form isn't a level layer. A reacted structure lies 5.3 eV lower in r²SCAN+rVV10. Its own record lists doubts.", "r²SCAN+rVV10": -0.27, "PBEsol": -0.25, "HSE06+D3(BJ)": 0.18}, {"member": "In", "note": "Its own record lists doubts.", "r²SCAN+rVV10": 0.6, "PBEsol": 0.55, "rev-vdW-DF2": 0.58, "HSE06+D3(BJ)": 0.71, "r²SCAN+rVV10 in VASP": 0.6}, {"member": "Mg", "note": "Its flat form's atoms differ in height by 2.1 Å, so that form isn't a level layer. A reacted structure lies 4.1 eV lower in r²SCAN+rVV10. Its own record lists doubts.", "r²SCAN+rVV10": 0.18, "PBEsol": 0.01, "rev-vdW-DF2": 0.01, "HSE06+D3(BJ)": 0.22}, {"member": "Mn", "note": "Its flat form's atoms differ in height by 1.5 Å, so that form isn't a level layer. A reacted structure lies 6.1 eV lower in r²SCAN+rVV10. In PBEsol its lone adatom is another, from a wider search. Its own record lists doubts.", "r²SCAN+rVV10": -0.04, "PBEsol": -0.44, "rev-vdW-DF2": -0.28, "HSE06+D3(BJ)": -0.1}, {"member": "Mo", "note": "Its flat form's atoms differ in height by 1.5 Å, so that form isn't a level layer. A reacted structure lies 7.1 eV lower in r²SCAN+rVV10. Its own record lists doubts.", "r²SCAN+rVV10": -0.19, "PBEsol": -0.31, "rev-vdW-DF2": 0.02, "HSE06+D3(BJ)": -0.07}, {"member": "Ni", "note": "A reacted structure lies 3.6 eV lower in r²SCAN+rVV10. Its own record lists doubts.", "r²SCAN+rVV10": -0.44, "PBEsol": 0.24, "rev-vdW-DF2": -0.03, "HSE06+D3(BJ)": -0.7}, {"member": "Pd", "note": "Its own record lists doubts.", "r²SCAN+rVV10": 0.29, "PBEsol": 0.3, "rev-vdW-DF2": 0.22, "HSE06+D3(BJ)": 0.48, "r²SCAN+rVV10 in VASP": 0.29}, {"member": "Pt", "note": "Its own record lists doubts.", "r²SCAN+rVV10": -0.7, "PBEsol": -0.1, "rev-vdW-DF2": -0.43, "HSE06+D3(BJ)": -0.66}, {"member": "Rh", "note": "Its flat form's atoms differ in height by 0.8 Å, so that form isn't a level layer. A reacted structure lies 2.5 eV lower in r²SCAN+rVV10. Its own record lists doubts.", "r²SCAN+rVV10": -0.38, "PBEsol": -0.46, "rev-vdW-DF2": -0.32, "HSE06+D3(BJ)": -0.44}, {"member": "Ru", "note": "A reacted structure lies 4.4 eV lower in r²SCAN+rVV10. Its own record lists doubts.", "r²SCAN+rVV10": -0.57, "PBEsol": -0.86, "rev-vdW-DF2": -0.65, "HSE06+D3(BJ)": -0.16}, {"member": "Sb", "note": "Its own record lists doubts.", "r²SCAN+rVV10": -1.57, "PBEsol": -1.35, "rev-vdW-DF2": -1.31, "HSE06+D3(BJ)": -1.36}, {"member": "Sn", "note": "Its own record lists doubts.", "r²SCAN+rVV10": 0.42, "PBEsol": 0.16, "HSE06+D3(BJ)": 0.59}, {"member": "W", "note": "Its flat form's atoms differ in height by 1.2 Å, so that form isn't a level layer. A reacted structure lies 8.0 eV lower in r²SCAN+rVV10. Its own record lists doubts.", "r²SCAN+rVV10": -0.75, "PBEsol": -0.84, "rev-vdW-DF2": -0.73, "HSE06+D3(BJ)": -0.48}, {"member": "Zn", "note": "Its flat form's atoms differ in height by 1.2 Å, so that form isn't a level layer. Its own record lists doubts.", "r²SCAN+rVV10": 0.08, "PBEsol": 0.2, "rev-vdW-DF2": 0.15, "HSE06+D3(BJ)": 0.13}]}, {"quantity": "binding per atom, against lone adatoms, in eV", "methods_and_checks": ["Slab DFT in our DFT code, on the lowest flat and heaped clusters that a search with learned potentials and DFT found. Each semilocal method relaxed those, and any hybrid's or VASP's values are single points. A positive binding is a gain. One that breaks or much stretches a bond of the slab counts as reacted, and is used only where no other was found, or where most clusters react. A cluster is heaped if an atom sits on top of others, or stands over 1.2 Å above one and clearly further from the slab, so an upright one counts. Any other is called flat, and can be tilted, puckered or even three-dimensional. Either may be a saddle. This method missed our own marks against measurements. In r²SCAN+rVV10, dimers' binding on metals had a median error of 47% (0.09 eV; always guessing the measured median gives 34%), too strong in 6 of 14, with the right sign in 10 of 11 changes over 0.1 eV. Lone atoms' binding, nearly all on metals, had a median error of 26% (0.53 eV; always guessing the measured median gives 15%), too strong in 21 of 26, with the right sign in 48 of 62 changes over 0.1 eV. Whether the flat cluster of six is the lower gave the observed wetting in 50 of 59 pairs, and wrongly said 'wets' in 9 and 'does not wet' in 0, while guessing that metals alone are wetted gets 50. No nitride, silica or passivated face was among these. The search can miss a form's lowest cluster, and the slab, its mesh or a sheet's cell can be too small. A search of twice the effort from another seed, on 25 random pairs whose surface mostly stays intact, ended over 0.1 eV lower for 8 of 129 structures and as much higher for 1 (by at most 1.2 eV, or 11% of that one's binding against free atoms). It found 6 forms that the first hadn't, and missed 3. With a denser mesh (and a metal one layer thicker) or a wider sheet, the binding per atom of 12 clusters of four against free atoms moved by at most 0.09 eV (2%). Heaped less flat moved by at most 0.11 eV (10% of its mean size), but for one case whose new search missed the lowest heap, by 2.0 eV."], "members": [{"member": "Al", "note": "Its flat form's atoms differ in height by 1.4 Å, so that form isn't a level layer. A reacted structure lies 3.5 eV lower in r²SCAN+rVV10. Its own record lists doubts.", "r²SCAN+rVV10": 0.47, "PBEsol": 0.4, "rev-vdW-DF2": 0.3, "HSE06+D3(BJ)": 0.55}, {"member": "Au", "r²SCAN+rVV10": 0.84, "PBEsol": 0.72, "rev-vdW-DF2": 0.71, "HSE06+D3(BJ)": 0.83}, {"member": "Bi", "note": "Its own record lists doubts.", "r²SCAN+rVV10": 1.53, "PBEsol": 1.65, "rev-vdW-DF2": 1.58, "HSE06+D3(BJ)": 1.56}, {"member": "Co", "note": "Its flat form's atoms differ in height by 1.1 Å, so that form isn't a level layer. A reacted structure lies 5.0 eV lower in r²SCAN+rVV10. Its own record lists doubts.", "r²SCAN+rVV10": 0.31, "HSE06+D3(BJ)": 0.08}, {"member": "Cu", "note": "Its own record lists doubts.", "r²SCAN+rVV10": 0.43, "PBEsol": 0.41, "rev-vdW-DF2": 0.43, "HSE06+D3(BJ)": 0.43}, {"member": "Fe", "note": "Its flat form's atoms differ in height by 1.3 Å, so that form isn't a level layer. A reacted structure lies 5.3 eV lower in r²SCAN+rVV10. Its own record lists doubts.", "r²SCAN+rVV10": 0.69, "PBEsol": 0.77, "HSE06+D3(BJ)": 0.49}, {"member": "In", "note": "Its own record lists doubts.", "r²SCAN+rVV10": 0.16, "PBEsol": 0.16, "rev-vdW-DF2": 0.07, "HSE06+D3(BJ)": 0.22}, {"member": "Ir", "note": "A reacted structure lies 3.9 eV lower in r²SCAN+rVV10. Its own record lists doubts.", "r²SCAN+rVV10": 1.68, "PBEsol": 1.79, "rev-vdW-DF2": 1.61, "HSE06+D3(BJ)": 1.66}, {"member": "Mg", "note": "Its flat form's atoms differ in height by 2.1 Å, so that form isn't a level layer. A reacted structure lies 4.1 eV lower in r²SCAN+rVV10. Its own record lists doubts.", "r²SCAN+rVV10": 0.22, "PBEsol": 0.14, "rev-vdW-DF2": 0.09, "HSE06+D3(BJ)": 0.29}, {"member": "Mn", "note": "Its flat form's atoms differ in height by 1.5 Å, so that form isn't a level layer. A reacted structure lies 6.1 eV lower in r²SCAN+rVV10. In PBEsol its lone adatom is another, from a wider search. Its own record lists doubts.", "r²SCAN+rVV10": 0.33, "PBEsol": 0.1, "rev-vdW-DF2": 0.37, "HSE06+D3(BJ)": 0.44}, {"member": "Mo", "note": "Its flat form's atoms differ in height by 1.5 Å, so that form isn't a level layer. A reacted structure lies 7.1 eV lower in r²SCAN+rVV10. Its own record lists doubts.", "r²SCAN+rVV10": 1.43, "PBEsol": 1.73, "rev-vdW-DF2": 1.61, "HSE06+D3(BJ)": 1.35}, {"member": "Ni", "note": "A reacted structure lies 3.6 eV lower in r²SCAN+rVV10. Its own record lists doubts.", "r²SCAN+rVV10": 0.32, "PBEsol": 0.17, "rev-vdW-DF2": 0.23, "HSE06+D3(BJ)": 0.6}, {"member": "Pd", "note": "Its own record lists doubts.", "r²SCAN+rVV10": 0.31, "PBEsol": 0.3, "rev-vdW-DF2": 0.27, "HSE06+D3(BJ)": 0.25}, {"member": "Pt", "note": "Its own record lists doubts.", "r²SCAN+rVV10": 0.97, "PBEsol": 0.74, "rev-vdW-DF2": 0.81, "HSE06+D3(BJ)": 0.86}, {"member": "Rh", "note": "Its flat form's atoms differ in height by 0.8 Å, so that form isn't a level layer. A reacted structure lies 2.5 eV lower in r²SCAN+rVV10. Its own record lists doubts.", "r²SCAN+rVV10": 0.6, "PBEsol": 0.63, "rev-vdW-DF2": 0.56, "HSE06+D3(BJ)": 0.64}, {"member": "Ru", "note": "A reacted structure lies 4.4 eV lower in r²SCAN+rVV10. Its own record lists doubts.", "r²SCAN+rVV10": 0.8, "PBEsol": 0.98, "rev-vdW-DF2": 0.89, "HSE06+D3(BJ)": 0.55}, {"member": "Sb", "note": "Its own record lists doubts.", "r²SCAN+rVV10": 1.79, "PBEsol": 1.8, "rev-vdW-DF2": 1.74, "HSE06+D3(BJ)": 1.79}, {"member": "Sn", "note": "Its own record lists doubts.", "r²SCAN+rVV10": 1.0, "PBEsol": 0.85, "rev-vdW-DF2": 0.82, "HSE06+D3(BJ)": 1.09}, {"member": "W", "note": "The lone adatom has reacted with the surface and this cluster hasn't, so its bindings against lone adatoms include the cost of undoing that, and don't say how atoms bind when they meet on the intact surface. Its flat form's atoms differ in height by 1.2 Å, so that form isn't a level layer. A reacted structure lies 8.0 eV lower in r²SCAN+rVV10. Its own record lists doubts.", "r²SCAN+rVV10": -1.88, "PBEsol": -1.53, "rev-vdW-DF2": -1.68, "HSE06+D3(BJ)": -1.84}, {"member": "Zn", "note": "Its flat form's atoms differ in height by 1.2 Å, so that form isn't a level layer. Its own record lists doubts.", "r²SCAN+rVV10": 0.3, "rev-vdW-DF2": 0.17}]}, {"quantity": "energy per atom over the bulk metal, in eV", "methods_and_checks": ["Slab DFT in our DFT code, on the lowest flat and heaped clusters that a search with learned potentials and DFT found. Each semilocal method relaxed those, and any hybrid's or VASP's values are single points. A positive binding is a gain. One that breaks or much stretches a bond of the slab counts as reacted, and is used only where no other was found, or where most clusters react. A cluster is heaped if an atom sits on top of others, or stands over 1.2 Å above one and clearly further from the slab, so an upright one counts. Any other is called flat, and can be tilted, puckered or even three-dimensional. Either may be a saddle. This method missed our own marks against measurements. In r²SCAN+rVV10, dimers' binding on metals had a median error of 47% (0.09 eV; always guessing the measured median gives 34%), too strong in 6 of 14, with the right sign in 10 of 11 changes over 0.1 eV. Lone atoms' binding, nearly all on metals, had a median error of 26% (0.53 eV; always guessing the measured median gives 15%), too strong in 21 of 26, with the right sign in 48 of 62 changes over 0.1 eV. Whether the flat cluster of six is the lower gave the observed wetting in 50 of 59 pairs, and wrongly said 'wets' in 9 and 'does not wet' in 0, while guessing that metals alone are wetted gets 50. No nitride, silica or passivated face was among these. The search can miss a form's lowest cluster, and the slab, its mesh or a sheet's cell can be too small. A search of twice the effort from another seed, on 25 random pairs whose surface mostly stays intact, ended over 0.1 eV lower for 8 of 129 structures and as much higher for 1 (by at most 1.2 eV, or 11% of that one's binding against free atoms). It found 6 forms that the first hadn't, and missed 3. With a denser mesh (and a metal one layer thicker) or a wider sheet, the binding per atom of 12 clusters of four against free atoms moved by at most 0.09 eV (2%). Heaped less flat moved by at most 0.11 eV (10% of its mean size), but for one case whose new search missed the lowest heap, by 2.0 eV."], "members": [{"member": "Al", "note": "Its flat form's atoms differ in height by 1.4 Å, so that form isn't a level layer. A reacted structure lies 3.5 eV lower in r²SCAN+rVV10. Its own record lists doubts.", "r²SCAN+rVV10": 1.25, "PBEsol": 1.16, "rev-vdW-DF2": 1.01}, {"member": "Au", "r²SCAN+rVV10": 1.43, "PBEsol": 1.31, "rev-vdW-DF2": 1.19}, {"member": "Co", "note": "Its flat form's atoms differ in height by 1.1 Å, so that form isn't a level layer. A reacted structure lies 5.0 eV lower in r²SCAN+rVV10. Its own record lists doubts.", "r²SCAN+rVV10": 2.06, "PBEsol": 2.1, "rev-vdW-DF2": 2.02}, {"member": "Cu", "note": "Its own record lists doubts.", "r²SCAN+rVV10": 1.58, "PBEsol": 1.51, "rev-vdW-DF2": 1.35}, {"member": "Fe", "note": "Its flat form's atoms differ in height by 1.3 Å, so that form isn't a level layer. A reacted structure lies 5.3 eV lower in r²SCAN+rVV10. Its own record lists doubts.", "r²SCAN+rVV10": 2.01, "PBEsol": 2.06}, {"member": "Ir", "note": "A reacted structure lies 3.9 eV lower in r²SCAN+rVV10. Its own record lists doubts.", "r²SCAN+rVV10": 3.01, "PBEsol": 2.83, "rev-vdW-DF2": 2.78}, {"member": "Mg", "note": "Its flat form's atoms differ in height by 2.1 Å, so that form isn't a level layer. A reacted structure lies 4.1 eV lower in r²SCAN+rVV10. Its own record lists doubts.", "r²SCAN+rVV10": 0.61, "PBEsol": 0.62, "rev-vdW-DF2": 0.47}, {"member": "Mo", "note": "Its flat form's atoms differ in height by 1.5 Å, so that form isn't a level layer. A reacted structure lies 7.1 eV lower in r²SCAN+rVV10. Its own record lists doubts.", "r²SCAN+rVV10": 2.93, "PBEsol": 2.88, "rev-vdW-DF2": 2.83}, {"member": "Ni", "note": "A reacted structure lies 3.6 eV lower in r²SCAN+rVV10. Its own record lists doubts.", "r²SCAN+rVV10": 1.82, "PBEsol": 1.72, "rev-vdW-DF2": 1.69}, {"member": "Pd", "note": "Its own record lists doubts.", "r²SCAN+rVV10": 1.41, "PBEsol": 1.3, "rev-vdW-DF2": 1.29}, {"member": "Pt", "note": "Its own record lists doubts.", "r²SCAN+rVV10": 2.02, "PBEsol": 2.0, "rev-vdW-DF2": 1.88}, {"member": "Rh", "note": "Its flat form's atoms differ in height by 0.8 Å, so that form isn't a level layer. A reacted structure lies 2.5 eV lower in r²SCAN+rVV10. Its own record lists doubts.", "r²SCAN+rVV10": 2.18, "PBEsol": 2.13, "rev-vdW-DF2": 2.1}, {"member": "Ru", "note": "A reacted structure lies 4.4 eV lower in r²SCAN+rVV10. Its own record lists doubts.", "r²SCAN+rVV10": 2.85, "PBEsol": 2.82, "rev-vdW-DF2": 2.77}, {"member": "W", "note": "Its flat form's atoms differ in height by 1.2 Å, so that form isn't a level layer. A reacted structure lies 8.0 eV lower in r²SCAN+rVV10. Its own record lists doubts.", "r²SCAN+rVV10": 3.68, "PBEsol": 3.49, "rev-vdW-DF2": 3.36}, {"member": "Zn", "note": "Its flat form's atoms differ in height by 1.2 Å, so that form isn't a level layer. Its own record lists doubts.", "r²SCAN+rVV10": 1.05, "PBEsol": 0.96, "rev-vdW-DF2": 0.74}], "agreement": {"margin": 0.04, "all methods": {"on_each_member's_sign": {"agree": 15, "disagree": 0}, "on_each_pair's_order": {"agree": 98, "disagree": 1, "too_close_to_tell": 6}}, "PBEsol against r²SCAN+rVV10": {"on_each_member's_sign": {"agree": 15, "disagree": 0}, "on_each_pair's_order": {"agree": 98, "disagree": 1, "too_close_to_tell": 6}, "mean_difference": -0.0667, "mean_absolute_difference_as_percent_of_the_mean_size": 4.0, "mean_absolute_difference_in_changes_between_members_as_percent_of_their_mean_size": 8.5}, "rev-vdW-DF2 against r²SCAN+rVV10": {"on_each_member's_sign": {"agree": 14, "disagree": 0}, "on_each_pair's_order": {"agree": 87, "disagree": 1, "too_close_to_tell": 3}, "mean_difference": -0.171, "mean_absolute_difference_as_percent_of_the_mean_size": 8.6, "mean_absolute_difference_in_changes_between_members_as_percent_of_their_mean_size": 10.3}}}]}